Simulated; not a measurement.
{"series": "Guests at the Σ11 (113)[1-10] symmetric tilt boundary of Mo (bcc)", "what_changes": "the guest", "about": "These values are gathered from the members' own records, and the series may have further members that aren't given here. A pair of members is compared in the methods that have both. The methods disagree on it if two put it in opposite orders, each by more than any stated margin, and it's otherwise too close to tell if one is within that margin. Signs are counted likewise. A percentage is null where the mean size is within the margin. Agreement between methods doesn't show that they're right.", "quantities": [{"quantity": "segregation energy, in eV: the guest's lowest form at the boundary less its lowest in the bulk, so negative where it's bound", "methods_and_checks": [{"for": ["H", "B", "C", "N", "O", "F", "Mg", "Al", "Si", "P", "S", "Cl", "Ti", "Ni", "Cu", "Zn", "Ge", "Zr", "Nb", "Ru", "Ag", "In", "Sn", "Ta", "W", "Re"], "about": "r²SCAN relaxations, from a learned potential's search, with the other methods as single points on those structures, scaled to their own lattices. They're at 0 K, with one guest in a small periodic cell. In our tests on 14 cases in metals, twice the area moved the lowest segregation energy by 0.04 eV on average (6% of the mean size, and at most 0.20 eV), and the change in the work of separation by 0.05 eV on average (5% of the mean size, and at most 0.39 eV). Harder searches on other potentials found a form over 0.05 eV lower, in the bulk or at the boundary, in none of 40 random cases, and on the faces in 1 of 40. This sort missed its lab check, of segregation energies in metals. Differences between guests' enthalpies in one metal were off by 0.43 eV, or 139% of their measured size. The median of three of our higher-energy boundaries stood for a polycrystal. Ours is the lowest site's energy at 0 K, while a measurement is made hot, and averages over many sites."}, {"for": ["Cr", "Mn"], "about": "r²SCAN relaxations, from a learned potential's search, with the other methods as single points on those structures, scaled to their own lattices. They're at 0 K, with one guest in a small periodic cell. In our tests on 14 cases in metals, twice the area moved the lowest segregation energy by 0.04 eV on average (6% of the mean size, and at most 0.20 eV), and the change in the work of separation by 0.05 eV on average (5% of the mean size, and at most 0.39 eV). Harder searches on other potentials found a form over 0.05 eV lower, in the bulk or at the boundary, in none of 40 random cases, and on the faces in 1 of 40. This sort missed its lab check, of segregation energies in metals. Differences between guests' enthalpies in one metal were off by 0.43 eV, or 139% of their measured size. The median of three of our higher-energy boundaries stood for a polycrystal. Ours is the lowest site's energy at 0 K, while a measurement is made hot, and averages over many sites."}], "members": [{"member": "H", "r²SCAN": -0.93, "PBEsol": -1.0, "RPBE": -0.87}, {"member": "B", "r²SCAN": -3.75, "PBEsol": -3.74, "RPBE": -3.46}, {"member": "C", "r²SCAN": -3.07, "PBEsol": -3.05, "RPBE": -2.78}, {"member": "N", "r²SCAN": -2.53, "PBEsol": -2.49, "RPBE": -2.27}, {"member": "O", "r²SCAN": -2.5, "PBEsol": -2.4, "RPBE": -2.26}, {"member": "F", "r²SCAN": -2.75, "PBEsol": -2.6, "RPBE": -2.47}, {"member": "Mg", "r²SCAN": -1.16, "PBEsol": -1.1, "RPBE": -1.11}, {"member": "Al", "r²SCAN": -0.47, "PBEsol": -0.35, "RPBE": -0.38}, {"member": "Si", "r²SCAN": -1.39, "PBEsol": -1.25, "RPBE": -1.26}, {"member": "P", "r²SCAN": -2.22, "PBEsol": -2.04, "RPBE": -2.02}, {"member": "S", "r²SCAN": -2.78, "PBEsol": -2.47, "RPBE": -2.45}, {"member": "Cl", "r²SCAN": -2.59, "PBEsol": -2.28, "RPBE": -2.2}, {"member": "Ti", "r²SCAN": -0.28, "PBEsol": -0.2, "RPBE": -0.27}, {"member": "Cr", "r²SCAN": -0.78, "PBEsol": -0.8, "RPBE": -0.71}, {"member": "Mn", "r²SCAN": -0.69, "PBEsol": -1.17, "RPBE": -0.89}, {"member": "Ni", "r²SCAN": -1.53, "PBEsol": -1.4, "RPBE": -1.29}, {"member": "Cu", "r²SCAN": -1.09, "PBEsol": -0.95, "RPBE": -0.87}, {"member": "Zn", "r²SCAN": -0.72, "PBEsol": -0.58, "RPBE": -0.54}, {"member": "Ge", "r²SCAN": -1.18, "PBEsol": -1.03, "RPBE": -1.02}, {"member": "Zr", "r²SCAN": -1.62, "PBEsol": -1.49, "RPBE": -1.47}, {"member": "Nb", "r²SCAN": -0.57, "PBEsol": -0.52, "RPBE": -0.5}, {"member": "Ru", "r²SCAN": -1.11, "PBEsol": -1.01, "RPBE": -1.0}, {"member": "Ag", "r²SCAN": -1.43, "PBEsol": -1.32, "RPBE": -1.4}, {"member": "In", "r²SCAN": -1.53, "PBEsol": -1.48, "RPBE": -1.5}, {"member": "Sn", "r²SCAN": -1.29, "PBEsol": -1.27, "RPBE": -1.27}, {"member": "Ta", "r²SCAN": -0.42, "PBEsol": -0.42, "RPBE": -0.4}, {"member": "W", "r²SCAN": 0.01, "PBEsol": 0.01, "RPBE": 0.01}, {"member": "Re", "r²SCAN": -0.47, "PBEsol": -0.44, "RPBE": -0.45}], "agreement": {"margin": 0.05, "PBEsol against r²SCAN": {"on_each_member's_sign": {"agree": 27, "disagree": 0, "too_close_to_tell": 1}, "on_each_pair's_order": {"agree": 351, "disagree": 8, "too_close_to_tell": 19}, "mean_difference": 0.0714, "mean_absolute_difference_as_percent_of_the_mean_size": 7.7, "mean_absolute_difference_in_changes_between_members_as_percent_of_their_mean_size": 12.0}, "RPBE against r²SCAN": {"on_each_member's_sign": {"agree": 27, "disagree": 0, "too_close_to_tell": 1}, "on_each_pair's_order": {"agree": 353, "disagree": 4, "too_close_to_tell": 21}, "mean_difference": 0.134, "mean_absolute_difference_as_percent_of_the_mean_size": 10.1, "mean_absolute_difference_in_changes_between_members_as_percent_of_their_mean_size": 13.5}}}, {"quantity": "change in the ideal work of separation, in eV for each guest, when the boundary is parted into two free faces, with the guest in its lowest form on or just under either face", "methods_and_checks": [{"for": ["H", "B", "C", "N", "O", "F", "Mg", "Al", "Si", "P", "S", "Cl", "Ti", "Ni", "Cu", "Zn", "Ge", "Zr", "Nb", "Ru", "Ag", "In", "Sn", "Ta", "W", "Re"], "about": "r²SCAN relaxations, from a learned potential's search, with the other methods as single points on those structures, scaled to their own lattices. They're at 0 K, with one guest in a small periodic cell. In our tests on 14 cases in metals, twice the area moved the lowest segregation energy by 0.04 eV on average (6% of the mean size, and at most 0.20 eV), and the change in the work of separation by 0.05 eV on average (5% of the mean size, and at most 0.39 eV). Harder searches on other potentials found a form over 0.05 eV lower, in the bulk or at the boundary, in none of 40 random cases, and on the faces in 1 of 40. This sort passed its lab check, of the sign of a guest's effect on cohesion in metals. Most of those measurements are loose, and the size of the change is unchecked."}, {"for": ["Cr", "Mn"], "about": "r²SCAN relaxations, from a learned potential's search, with the other methods as single points on those structures, scaled to their own lattices. They're at 0 K, with one guest in a small periodic cell. In our tests on 14 cases in metals, twice the area moved the lowest segregation energy by 0.04 eV on average (6% of the mean size, and at most 0.20 eV), and the change in the work of separation by 0.05 eV on average (5% of the mean size, and at most 0.39 eV). Harder searches on other potentials found a form over 0.05 eV lower, in the bulk or at the boundary, in none of 40 random cases, and on the faces in 1 of 40. This sort passed its lab check, of the sign of a guest's effect on cohesion in metals. Most of those measurements are loose, and the size of the change is unchecked."}], "members": [{"member": "H", "r²SCAN": -0.67, "PBEsol": -0.48, "RPBE": -0.65}, {"member": "B", "r²SCAN": 0.8, "PBEsol": 0.89, "RPBE": 0.84}, {"member": "C", "r²SCAN": 0.66, "PBEsol": 0.73, "RPBE": 0.6}, {"member": "N", "r²SCAN": -0.24, "PBEsol": -0.12, "RPBE": -0.38}, {"member": "O", "r²SCAN": -1.66, "PBEsol": -1.64, "RPBE": -1.93}, {"member": "F", "r²SCAN": -3.24, "PBEsol": -3.31, "RPBE": -3.37}, {"member": "Mg", "r²SCAN": -0.79, "PBEsol": -0.92, "RPBE": -0.66}, {"member": "Al", "r²SCAN": -0.57, "PBEsol": -0.71, "RPBE": -0.54}, {"member": "Si", "r²SCAN": -0.28, "PBEsol": -0.26, "RPBE": -0.25}, {"member": "P", "r²SCAN": -0.84, "PBEsol": -0.68, "RPBE": -0.79}, {"member": "S", "r²SCAN": -2.05, "PBEsol": -1.77, "RPBE": -2.02}, {"member": "Cl", "r²SCAN": -4.1, "PBEsol": -3.72, "RPBE": -4.14}, {"member": "Ti", "r²SCAN": 0.24, "PBEsol": 0.16, "RPBE": 0.24}, {"member": "Cr", "r²SCAN": 0.09, "PBEsol": 0.87, "RPBE": 0.51}, {"member": "Mn", "r²SCAN": -0.33, "PBEsol": 0.58, "RPBE": 0.15}, {"member": "Ni", "r²SCAN": 0.06, "PBEsol": -0.02, "RPBE": -0.09}, {"member": "Cu", "r²SCAN": -0.42, "PBEsol": -0.52, "RPBE": -0.58}, {"member": "Zn", "r²SCAN": -0.88, "PBEsol": -1.01, "RPBE": -1.03}, {"member": "Ge", "r²SCAN": -1.06, "PBEsol": -1.06, "RPBE": -1.06}, {"member": "Zr", "r²SCAN": 0.56, "PBEsol": 0.46, "RPBE": 0.55}, {"member": "Nb", "r²SCAN": 0.45, "PBEsol": 0.39, "RPBE": 0.42}, {"member": "Ru", "r²SCAN": 0.11, "PBEsol": 0.1, "RPBE": 0.03}, {"member": "Ag", "r²SCAN": -1.01, "PBEsol": -1.01, "RPBE": -1.07}, {"member": "In", "r²SCAN": -1.09, "PBEsol": -1.14, "RPBE": -1.08}, {"member": "Sn", "r²SCAN": -1.54, "PBEsol": -1.49, "RPBE": -1.44}, {"member": "Ta", "r²SCAN": 0.48, "PBEsol": 0.47, "RPBE": 0.46}, {"member": "W", "r²SCAN": -0.02, "PBEsol": -0.02, "RPBE": -0.02}, {"member": "Re", "r²SCAN": 0.35, "PBEsol": 0.33, "RPBE": 0.33}], "agreement": {"margin": 0.05, "PBEsol against r²SCAN": {"on_each_member's_sign": {"agree": 25, "disagree": 1, "too_close_to_tell": 2}, "on_each_pair's_order": {"agree": 345, "disagree": 16, "too_close_to_tell": 17}, "mean_difference": 0.0746, "mean_absolute_difference_as_percent_of_the_mean_size": 16.5, "mean_absolute_difference_in_changes_between_members_as_percent_of_their_mean_size": 19.3}, "RPBE against r²SCAN": {"on_each_member's_sign": {"agree": 24, "disagree": 2, "too_close_to_tell": 2}, "on_each_pair's_order": {"agree": 350, "disagree": 8, "too_close_to_tell": 20}, "mean_difference": 0.000714, "mean_absolute_difference_as_percent_of_the_mean_size": 10.8, "mean_absolute_difference_in_changes_between_members_as_percent_of_their_mean_size": 12.6}}}]}